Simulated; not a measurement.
{"title": "Diffusion of Cl through Pd₂Si, as an interstitial", "series": ["Cl in silicides, between the sites", "Light impurities in Pd₂Si, between the sites"], "method": "Plane-wave PAW DFT in VASP 6.6.1, in a neutral periodic cell of the ideal crystal, of fixed size, with no spin–orbit coupling. The supercells have no spin, though PBEsol tested the guest's main structures for a moment. The learned potentials PET-OMat-S 1.0 and PET-MAD-S 1.6 proposed structures and shaped the optimiser's steps, and give none of the values. r²SCAN relaxed them with quicker settings: a coarse 2×2×2 k-mesh, a smearing of 0.2 eV, a cutoff of 400 eV, and softer PAW datasets, some with fewer semicore shells. Those also gave the guest's force constants, by central differences with the host held still. Its final energies are single points at 500 eV, with the recommended or harder datasets, on a 5×5×4 mesh in the coarse mesh's density (Harris's energy), extrapolated from a smearing of 0.1 eV to none. For those each structure was given any symmetry that it had within 0.1 Å, and stretched to those datasets' lattice, which was relaxed at 800 eV. r²SCAN+rVV10, PBEsol and RPBE gave single points at those structures on the coarse mesh, stretched to each one's own lattice (for r²SCAN+rVV10 only to first order, by the pressure), and take r²SCAN's correction for the mesh and its force constants. Each relaxed its own gases and elements.", "search": "Between them the potentials found 24 forms and tried 165 paths. r²SCAN's runs on those that could matter numbered 66 for single points, 6 for relaxations and 14 for searches for saddles. Each new saddle that converged was followed down to its ends. Twenty random cases were searched again, harder and from another seed but with the same potentials. They gave no path that was over 0.02 eV (1%) lower. The guest may push out a host atom that stays near, but the crystal has no other defect. In a real film, grain boundaries are often much faster than the lattice.", "definitions": "A migration barrier is the highest saddle of the lowest path found on which the guest can travel without end in those directions, over its lowest form. Directions are on the conventional cell's three axes. The diffusivity is a lone interstitial's, from harmonic transition-state theory for each hop found, summed over the crystal's network of them. It counts only the guest's own vibrations, and leaves out the host's, tunnelling, recrossing, expansion, melting and changes of phase. The theory fails where a barrier is under a few kT, and an error of 0.1 eV is 0.75 decades at 400 °C. The activation energy and D₀ are those of the tangent to ln D against 1/kT. The permeability is the interstitials' steady flux times a film's thickness, with 1 bar of each named gas on one side and no guest on the other. It assumes a dilute solution, surfaces in equilibrium with the gases, and that no compound of the guest forms, so under a reactive gas it's only a coefficient, to be scaled down to the guest's real activity. A relaxation volume is the defect's swelling of the crystal at a fixed shape: the rise in the cell's pressure times its volume, over the bulk modulus for an even scaling of the perfect crystal. A free crystal's can differ much where the crystal is anisotropic or its atoms shift under pressure, and a small one even in sign. The strain energy is roughly what the even swelling would release, and hasn't been taken off.", "known_errors": "We found no sound measurement for this sort of guest and host, so these values are unchecked. In tests, a still finer mesh moved barriers by up to 0.04 eV (3%) in eight cases, harder datasets at 600 eV by up to 0.01 eV (1%) in six, and a self-consistent density by as much in five. The fine mesh's own correction can be 0.2 eV (about 10%), so the path that the coarse one chose may not be quite the lowest. The cell's size wasn't tested. Relaxation volumes come from the coarse mesh, and were up to 12% off for five interstitials, and probably about 20% for copper's vacancy, though one doubtful test gave 50%. A hop that seemed to lie well under the highest had only one single point, which can miss its top.", "doubts": ["Some of these results are doubtful; see the notes after them."], "host": {"name": "Pd₂Si", "structure": "Fe₂P type", "space_group": "P-62m (189)", "r²SCAN lattice constants, Å": [6.475, 6.475, 3.509], "r²SCAN bulk modulus, under a uniform stretch with no relaxation, GPa": 197, "supercell": "108 sites, about 11 Å or more from their images", "formation energy, eV per atom": {"r²SCAN": -0.69, "r²SCAN+rVV10": -0.7, "PBEsol": -0.76, "RPBE": -0.66}, "r²SCAN mean Bader charges, e": {"Pd": -0.39, "Si": 0.77}}, "traps": "In r²SCAN, the Pd vacancy binds this guest by 1.32 eV. That vacancy isn't a plain one: with the guest a host atom leaves its site. In r²SCAN, the Si vacancy binds this guest by 2.38 eV. Such traps lower the effective diffusivity, but not the steady permeation by interstitials.", "values": {"migration barrier within the (0 0 1) plane, eV": {"static": {"r²SCAN": 2.11, "r²SCAN+rVV10": 2.25, "PBEsol": 2.28, "RPBE": 1.87}, "with zero-point energies": {"r²SCAN": 2.11, "r²SCAN+rVV10": 2.25, "PBEsol": 2.28, "RPBE": 1.87}}, "migration barrier in all three dimensions, eV": {"note": "In PBEsol this barrier is an estimate, as the highest hop there has no final energy. That hop keeps its height, with the quicker settings, relative to the nearest saddle in energy that has one.", "static": {"r²SCAN": 2.23, "r²SCAN+rVV10": 2.34, "PBEsol": 2.28, "RPBE": 1.99}, "with zero-point energies": {"r²SCAN": 2.23, "r²SCAN+rVV10": 2.33, "PBEsol": 2.28, "RPBE": 1.98}}, "agreement": "r²SCAN, r²SCAN+rVV10, PBEsol and RPBE put the lowest static barrier from 1.87 to 2.25 eV, a spread of 18% of r²SCAN's value.", "diffusivity in the fastest direction": {"direction, in r²SCAN at 400 °C": "All lie within 0.2 decades.", "log₁₀ D, with D in m²/s": {"100 °C": {"r²SCAN": -35.1, "r²SCAN+rVV10": -37.0, "PBEsol": -36.3, "RPBE": -32.0}, "400 °C": {"r²SCAN": -22.4, "r²SCAN+rVV10": -23.2, "PBEsol": -22.8, "RPBE": -20.6}, "800 °C": {"r²SCAN": -16.2, "r²SCAN+rVV10": -16.7, "PBEsol": -16.5, "RPBE": -15.1}}, "activation energy at 400 °C, eV": {"r²SCAN": 2.22, "r²SCAN+rVV10": 2.32, "PBEsol": 2.24, "RPBE": 1.98}, "log₁₀ D₀ at 400 °C, with D₀ in m²/s": {"r²SCAN": -5.7, "r²SCAN+rVV10": -5.8, "PBEsol": -6.0, "RPBE": -5.8}}, "diffusivity in the slowest direction": {"direction, in r²SCAN at 400 °C": "All lie within 0.2 decades.", "log₁₀ D, with D in m²/s": {"100 °C": {"r²SCAN": -35.8, "r²SCAN+rVV10": -37.2, "PBEsol": -37.4, "RPBE": -32.5}, "400 °C": {"r²SCAN": -22.5, "r²SCAN+rVV10": -23.5, "PBEsol": -23.7, "RPBE": -20.7}, "800 °C": {"r²SCAN": -16.6, "r²SCAN+rVV10": -17.2, "PBEsol": -17.3, "RPBE": -15.5}}, "activation energy at 400 °C, eV": {"r²SCAN": 2.09, "r²SCAN+rVV10": 2.24, "PBEsol": 2.28, "RPBE": 1.86}, "log₁₀ D₀ at 400 °C, with D₀ in m²/s": {"r²SCAN": -6.8, "r²SCAN+rVV10": -6.7, "PBEsol": -6.6, "RPBE": -6.8}}, "log₁₀ of the permeability in the fastest direction, in atoms m⁻¹ s⁻¹": {"under Cl₂": {"100 °C": {"r²SCAN": -40.3, "r²SCAN+rVV10": -41.5, "PBEsol": -46.6, "RPBE": -40.7}, "400 °C": {"r²SCAN": -14.5, "r²SCAN+rVV10": -15.0, "PBEsol": -17.8, "RPBE": -14.7}, "800 °C": {"r²SCAN": -2.2, "r²SCAN+rVV10": -2.5, "PBEsol": -4.3, "RPBE": -2.3}}, "under HCl and H₂": {"100 °C": {"r²SCAN": -53.6, "r²SCAN+rVV10": -54.7, "PBEsol": -59.4, "RPBE": -53.1}, "400 °C": {"r²SCAN": -22.1, "r²SCAN+rVV10": -22.5, "PBEsol": -25.0, "RPBE": -21.8}, "800 °C": {"r²SCAN": -7.1, "r²SCAN+rVV10": -7.4, "PBEsol": -9.0, "RPBE": -6.9}}}}, "the lowest form, in r²SCAN": {"form": "The guest lies 1.75 Å from the nearest site, which is one of Si. Sites with no atom of their own within 0.7 Å: Si (1.8 Å from the guest), Si (1.8 Å from the guest). An atom of Si (3.0 Å from the guest) lies off the sites, or shares one. An atom of Si (3.0 Å from the guest) lies off the sites, or shares one.", "guest's nearest atoms' distances, Å": {"Pd": [2.47, 2.47, 2.47, 2.97, 2.97, 2.97, 2.97, 2.97, 2.97], "Si": [2.95, 2.95]}, "guest's Bader charge, e": -0.52, "guest's Bader volume, Å³": 16.2, "quanta of the guest's vibrations, meV": [15, 27, 27], "relaxation volume, Å³": 23.8, "strain energy of the fixed cell, eV": 0.23, "atoms around the guest (x y z from it, Å)": "Pd -0.64 -2.39 0.00; Pd -1.75 1.75 0.00; Pd 2.39 0.64 0.00; Si 0.00 0.00 2.95; Si 0.00 0.00 -2.95; Pd -2.28 -0.42 1.85; Pd 1.50 -1.77 1.85; Pd 0.78 2.19 1.85; Pd -2.28 -0.42 -1.85; Pd 1.50 -1.77 -1.85; Pd 0.78 2.19 -1.85"}, "the highest saddle for travel in all three dimensions, in r²SCAN": {"on a hop in which": "the guest moves 2.82 Å, an atom of Si moves 1.84 Å, an atom of Pd moves 1.2 Å and an atom of Si moves 1.17 Å", "form": "The guest lies 0.73 Å from the nearest site, which is one of Si. Sites with no atom of their own within 0.7 Å: Si (0.7 Å from the guest), Pd (2.6 Å from the guest), Si (4.9 Å from the guest). An atom of Si (2.2 Å from the guest) lies off the sites, or shares one. An atom of Pd (3.9 Å from the guest) lies off the sites, or shares one. An atom of Si (5.4 Å from the guest) lies off the sites, or shares one.", "guest's nearest atoms' distances, Å": {"Si": [2.22], "Pd": [2.43, 2.44, 2.7, 2.72]}, "guest's Bader charge, e": -0.66, "guest's Bader volume, Å³": 17.0, "quanta of the guest's vibrations across the path, meV": [24, 34], "relaxation volume, Å³": 31.9, "strain energy of the fixed cell, eV": 0.41, "atoms around the guest (x y z from it, Å)": "Si -1.16 -1.87 -0.27; Pd 0.63 2.23 0.74; Pd 2.05 0.39 -1.27; Pd 1.30 -2.28 0.65; Pd -2.00 1.46 -1.12; Pd -2.88 -0.64 0.72; Pd 1.86 0.24 2.47; Si -0.24 -0.18 -3.28; Pd -1.67 1.36 2.49; Pd -1.07 -2.08 2.40; Si 2.96 1.63 0.67"}, "path": {"about": "These hops can be repeated without end, with any steps between forms that differ by under 0.35 Å, which are taken to have no barrier and aren't listed. Energies here are r²SCAN's with the quicker settings, which can be 0.1 eV or more off, over form A, which is the lowest. A form with no energy wasn't fully relaxed in DFT, and its shape may be a learned potential's.", "forms": {"A": {"energy, eV": 0.0, "form": "The guest lies 1.75 Å from the nearest site, which is one of Si. Sites with no atom of their own within 0.7 Å: Si (1.8 Å from the guest), Si (1.8 Å from the guest). An atom of Si (3.0 Å from the guest) lies off the sites, or shares one. An atom of Si (3.0 Å from the guest) lies off the sites, or shares one.", "guest's nearest atoms' distances, Å": {"Pd": [2.47, 2.47, 2.47, 2.97, 2.97, 2.97, 2.97, 2.97, 2.97], "Si": [2.95, 2.95]}}, "B": {"energy, eV": null, "form": "The guest lies 0.88 Å from the nearest site, which is one of Pd. Sites with no atom of their own within 0.7 Å: Pd (0.9 Å from the guest), Si (2.8 Å from the guest), Pd (3.7 Å from the guest). An atom of Pd (2.6 Å from the guest) lies off the sites, or shares one. An atom of Si (3.1 Å from the guest) lies off the sites, or shares one. An atom of Pd (4.4 Å from the guest) lies off the sites, or shares one.", "guest's nearest atoms' distances, Å": {"Si": [2.16, 2.81], "Pd": [2.55, 2.62, 2.66]}}, "C": {"energy, eV": 1.64, "form": "The guest lies 0.79 Å from the nearest site, which is one of Pd. Sites with no atom of their own within 0.7 Å: Pd (0.8 Å from the guest), Si (2.8 Å from the guest), Pd (5.0 Å from the guest). An atom of Si (3.0 Å from the guest) lies off the sites, or shares one. An atom of Pd (3.3 Å from the guest) lies off the sites, or shares one. An atom of Pd (5.7 Å from the guest) lies off the sites, or shares one.", "guest's nearest atoms' distances, Å": {"Si": [2.15], "Pd": [2.6, 2.69]}}, "D": {"energy, eV": 1.79, "form": "The guest is on a site of Pd, 0.67 Å from its centre. Sites with no atom of their own within 0.7 Å: Si (2.4 Å from the guest), Pd (2.4 Å from the guest), Pd (2.4 Å from the guest). An atom of Pd (2.5 Å from the guest) lies off the sites, or shares one. An atom of Pd (2.5 Å from the guest) lies off the sites, or shares one. An atom of Si (2.8 Å from the guest) lies off the sites, or shares one. An atom of Pd (3.0 Å from the guest) lies off the sites, or shares one.", "guest's nearest atoms' distances, Å": {"Si": [2.28, 2.82, 2.88], "Pd": [2.48, 2.54, 2.87, 2.97]}}}, "hops": [{"from": "A", "to": "B", "top, eV": null, "note": "No saddle was shown to join these forms. The path is a learned potential's or a straight one, which DFT checked only by single points."}, {"from": "B", "to": "C", "top, eV": null, "note": "No saddle was shown to join these forms. The path is a learned potential's or a straight one, which DFT checked only by single points."}, {"from": "C", "to": "D", "in which": "the guest moves 1.02 Å", "top, eV": 1.84}, {"from": "D", "to": "D", "in which": "an atom of Pd moves 1.27 Å and an atom of Pd moves 1.27 Å", "top, eV": 1.85}, {"from": "D", "to": "C", "in which": "the guest moves 1.02 Å", "top, eV": 1.84}, {"from": "C", "to": "B", "top, eV": null, "note": "No saddle was shown to join these forms. The path is a learned potential's or a straight one, which DFT checked only by single points."}, {"from": "B", "to": "A", "top, eV": null, "note": "No saddle was shown to join these forms. The path is a learned potential's or a straight one, which DFT checked only by single points."}]}, "notes_on_the_results": {"doubts": ["With the highest saddle of a further direction the whole cell distorts (its far half by 0.14 Å), so its energy may depend much on the cell's size.", "The fixed cell holds 0.41 eV of strain with the highest saddle of a further direction, and in a larger one its energy would probably be lower by half of that or more.", "The hop that limits travel within the (0 0 1) plane has no final energy, so that barrier is rougher.", "The barrier of a further direction rests on a hop that DFT checked only by single points, as no descent from a saddle confirmed it. No path was found without that hop.", "The barrier rests on a hop that DFT checked only by single points, as no descent from a saddle confirmed it. Without that hop the quicker settings give 2.21 eV, in place of 2.06."]}, "run_times": ["a perfect crystal, relaxed in r²SCAN in VASP, 4 runs (1 to 9 atoms): 72 to 520 s each on 32 vCPUs (AMD EPYC, Intel Xeon).", "a perfect crystal, relaxed in PBEsol in VASP, 3 runs (1 to 9 atoms): 35 to 534 s each on 32 vCPUs (AMD EPYC, Intel Xeon).", "a perfect crystal, relaxed in RPBE in VASP, 3 runs (1 to 9 atoms): 33 to 388 s each on 32 vCPUs (AMD EPYC, Intel Xeon).", "a perfect crystal, relaxed in r²SCAN+rVV10 in VASP, 3 runs (1 to 9 atoms): 38 to 1,070 s each on 32 vCPUs (AMD EPYC, Intel Xeon).", "a reference gas, relaxed in r²SCAN in VASP, with its vibrations, 3 runs (2 atoms): 197 to 272 s each on 16 vCPUs (AMD EPYC).", "a reference gas, relaxed in PBEsol in VASP, with its vibrations, 3 runs (2 atoms): 118 to 195 s each on 16 vCPUs (AMD EPYC).", "a reference gas, relaxed in RPBE in VASP, with its vibrations, 3 runs (2 atoms): 90 to 118 s each on 16 vCPUs (AMD EPYC).", "a reference gas, relaxed in r²SCAN+rVV10 in VASP, with its vibrations, 3 runs (2 atoms): 550 to 918 s each on 16 vCPUs (AMD EPYC).", "single points in r²SCAN and r²SCAN+rVV10 in VASP, with Bader charges by critic2, and r²SCAN's levels on the fine mesh, 6 runs (108 to 109 atoms): 2,068 to 5,351 s each on 32 vCPUs (AMD EPYC, Intel Xeon).", "a PBEsol single point in VASP, on the coarse mesh, 6 runs (108 to 109 atoms): 344 to 723 s each on 16 vCPUs (AMD EPYC).", "a RPBE single point in VASP, on the coarse mesh, 6 runs (108 to 109 atoms): 483 to 992 s each on 16 vCPUs (AMD EPYC, Intel Xeon).", "a search for forms and paths with the learned potential PET-OMat-S 1.0, which only proposes structures (109 atoms): 1,461 s on 8 vCPUs (AMD EPYC).", "a search for forms and paths with the learned potential PET-MAD-S 1.6, which only proposes structures (109 atoms): 1,976 s on 8 vCPUs (AMD EPYC).", "the choice of the next runs, with any further paths from the learned potential PET-OMat-S 1.0, 14 runs: 2 to 518 s each on 4 vCPUs (AMD EPYC, Intel Xeon).", "a r²SCAN single point in VASP, to screen a proposed structure, 66 runs (109 atoms): 376 to 2,136 s each on 16 vCPUs (AMD EPYC, Intel Xeon).", "a r²SCAN relaxation in VASP, with the guest's force constants, 6 runs (109 atoms): 1,464 to 7,861 s each on 32 vCPUs (AMD EPYC, Intel Xeon).", "a r²SCAN search for a saddle in VASP, with the guest's force constants and a descent to its ends, 11 runs (109 atoms): 1,369 to 9,320 s each on 32 vCPUs (AMD EPYC, Intel Xeon).", "a r²SCAN search for a saddle in VASP, from an elastic band, with the guest's force constants and a descent to its ends, 3 runs (109 atoms): 10,473 to 19,144 s each on 32 vCPUs (AMD EPYC, Intel Xeon).", "PBEsol single points in VASP, with and without spin, 2 runs (109 atoms): 1,143 to 1,569 s each on 16 vCPUs (AMD EPYC, Intel Xeon)."]}